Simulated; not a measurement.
{"material": "P-43m Cu₃TaTe₄(100) on F-43m AlP(100)", "family": "junctions of semiconductors and insulators", "design": {"substrate": "AlP", "film": "Cu3TaTe4", "fit": 1}, "method": "One abrupt interface between two stoichiometric slabs in vacuum, at 0 K, with the film strained to the substrate. Indices are on the axes of each space group's standard setting. Each crystal was relaxed beforehand in r²SCAN+rVV10 in VASP. The learned potential PET-MAD ranked its faces and endings, and with D3 chose the arrangement, and but for magnetic metals and some other magnets set the film's thinning and inner displacements and each slab's far face, which DFT holds as they are. r²SCAN+rVV10 in our DFT code (PAW, 480 eV, dipole correction) relaxed up to 6 Å on each side of the interface, and the same atoms of each slab alone, for up to three pairs of endings. The values are those of the pair with the highest work of separation less the cost of its two cuts, which is the potential's less what the bare slabs gain in DFT. That pair's bare film is then compared, by its shape, with a table, made once beforehand, of the substrates that this library's calculations relaxed for the same cut of its face. Here the most like of them lies clearly above the lowest in a cell that tiles this one, of those with no more paired anions. So the film is also started from that lowest slab, strained to fit, and relaxed and run in the same way as the search's. It ends 0.14 J/m² lower, so the work of separation, the film's bare levels and the dipole are that film's. The field that carries the film's band edges to the interface in the joined cell is still fitted with the search's own film. Band edges are those of the unstrained bulk crystals in HSE06, plus any spin–orbit shift, lined up by the atoms' potentials in each slab's middle, and followed to the interface along any field there. The spin–orbit shifts of Cu₃TaTe₄ are from r²SCAN in VASP.", "check_against_measurements": {"summary": "The valence offsets were compared with published measurements on 103 pairs, whatever face was measured, and the conduction offsets on 40, many of them derived from measured gaps. They were 0.91 and 0.93 eV off (root mean square). Half of the valence offsets were within 0.38 eV, but 19 missed by over 1 eV, and the worst by 3.9 eV. Sorted afterwards, those with a face that is said to be made neutral by a partly filled plane, or with a warning of a field, did no better than predicting no change, and those with a gap of over 6 eV were about 1.2 eV off. The work and the dipole are unchecked. About a fifth of the library was added after this comparison: most of its magnets, ordered alloys and semimetals, every crystal of over 24 atoms, and those with Pr, Nd or a noble gas.", "properties": {"valence offset": {"bar": "missed, with a mean error in a change of 0.92 eV, against a bar of 0.35 and 1.76 for predicting no change", "least_change_taken_as_resolved": "0.95 eV"}, "conduction offset": {"bar": "missed, with a mean error in a change of 0.70 eV, against a bar of 0.35 and 1.42 for predicting no change", "least_change_taken_as_resolved": "0.95 eV"}}}, "known_limit": "Our DFT code often warns that a k-mesh, which is shifted off Γ, lacks the crystal's symmetry. For 107 bulk crystals with that warning, the HSE06 gaps were within 0.1 eV of VASP's. Its effect on the slabs is untested.", "warnings": ["Nothing tests how far the two crystals would react in time, or whether this interface could be grown. Other faces, endings or oxygen contents can give very different values."], "caution": "Some of these results are doubtful; see the notes after them.", "substrate": {"formula": "AlP", "space_group": "F-43m", "lattice_lengths_A": [5.464, 5.464, 5.464], "face": "(100)", "cells_in_the_ending": 2, "outer_planes_before_relaxing": "Al, P₂ at 1.4 Å, Al₂ at 2.7 Å", "on_the_relaxed_bare_face": "each element's outermost atom lies at a depth of 0.0 Å for Al and 0.0 Å for P", "hse06_gap_eV": 2.27, "r2scan_rvv10_gap_without_spin_orbit_coupling_eV": 1.86, "spin_orbit_coupling_included": false, "bare_ionisation_energy_eV": 6.11, "bare_electron_affinity_eV": 3.84}, "film": {"formula": "Cu3TaTe4", "space_group": "P-43m", "lattice_lengths_A": [5.907, 5.907, 5.907], "face": "(100)", "cells_in_the_ending": 2, "outer_planes_before_relaxing": "Cu, Te₄ at 1.4 Å, Cu₄Ta₂ at 3.0 Å", "on_the_relaxed_bare_face": "each element's outermost atom lies at a depth of 0.0 Å for Te, 1.5 Å for Cu and 1.6 Å for Ta", "note": "The lattice lengths are the unstrained crystal's, and the bare levels the strained film's.", "hse06_gap_eV": 1.63, "r2scan_rvv10_gap_without_spin_orbit_coupling_eV": 1.26, "spin_orbit_coupling_included": true, "bare_ionisation_energy_eV": 5.47, "bare_electron_affinity_eV": 3.84}, "fit": "4 cells of Cu₃TaTe₄(100) on 10 of AlP(100), in 149.3 Å² and 268 atoms; the film is strained by +3.4% and +3.4% in the plane and −2.3% along its normal", "values": {"valence_offset_eV": 0.18, "conduction_offset_eV": -0.46, "work_of_separation_J_per_m2": 0.59, "shortest_distance_across_A": 2.24, "interface_dipole_eV": -0.46, "alignment": "straddling (type I), with the lower conduction edge in Cu₃TaTe₄ and the higher valence edge in Cu₃TaTe₄"}, "standard_errors": {}, "definitions": {"valence_offset_eV": "The film's valence edge less the substrate's.", "conduction_offset_eV": "The film's conduction edge less the substrate's.", "work_of_separation_J_per_m2": "The energy to part the interface into two relaxed slabs, with the film still strained.", "shortest_distance_across_A": "The shortest distance between an atom of the substrate and one of the film.", "interface_dipole_eV": "How far joining raises the film's levels against the substrate's, from where a common vacuum level puts them."}, "search": ["the learned potential PET-MAD, with D3's dispersion, relaxed 64 placings of 2 pairs of endings, and has a work of separation of 0.78 J/m² for this one, against its own bare slabs", "AlP(100) is made neutral by a partly filled outer plane, and ends, before relaxing and in 2 cells of its face, in Al, P₂ at 1.4 Å, Al₂ at 2.7 Å", "Cu₃TaTe₄(100) is made neutral by a partly filled outer plane, and ends, before relaxing and in 2 cells of its face, in Cu, Te₄ at 1.4 Å, Cu₄Ta₂ at 3.0 Å"], "other_endings": null, "bonding": "shortest distance across 2.24 Å (Cu–P, the film's atom first); contacts within 1.17 times their covalent radii and 0.7 Å of both atoms' shortest: Cu–P 2.0 per nm² at 2.24–2.34 Å, Te–Al 2.7 per nm² at 2.75–2.94 Å", "structure": {"cell_A": [[-3.863, 11.59, 0.0], [-11.59, -3.863, 0.0], [0.0, 0.0, 56.0]], "symbols": "Al P P Al Al P P Al Al P P Al Al P P Al Al P P Al Al P P Al Al P P Al Al P P Al Al P P Al Al P P Al Al P P Al Al P P Al Al P P Al Al P P Al Al P P Al Al P P Al Al P P Al Al P P Al Al P P Al Al P P Al Al P P Al Al P P Al Al P P Al Al P P Al Al P P Al Al P P Al Al P P Al Al P P Al Al P P Al Al P P Al Al P P Al Al P P Al Al P P Al Al P P Al Al P P Al Cu Te Te Te Te Cu Cu Ta Cu Cu Ta Te Te Te Te Cu Cu Te Te Te Te Cu Cu Ta Cu Cu Ta Te Te Te Te Cu Cu Te Te Te Te Cu Cu Ta Cu Cu Ta Te Te Te Te Cu Cu Te Te Te Te Cu Cu Ta Cu Cu Ta Te Te Te Te Cu Cu Te Te Te Te Cu Cu Ta Cu Cu Ta Te Te Te Te Cu Cu Te Te Te Te Cu Cu Ta Cu Cu Ta Te Te Te Te Cu Cu Te Te Te Te Cu Cu Ta Cu Cu Ta Te Te Te Te Cu Cu Te Te Te Te Cu Cu Ta Cu Cu Ta Te Te Te Te Cu", "substrate_atoms": 140, "positions_from_the_learned_potential_A": [[-5.79, 1.93, 7.56], [-9.66, 3.62, 7.53], [-5.79, 4.12, 7.53], [-7.73, 0.0, 8.94], [-7.73, 3.86, 8.94], [-7.74, 5.79, 10.33], [-7.71, 1.93, 10.33], [-9.66, 5.8, 11.71], [-9.66, 1.93, 11.68], [-9.66, 3.86, 13.06], [-5.8, 3.86, 13.06], [-11.59, 3.86, 14.42], [-7.73, 3.86, 14.42], [-7.73, 5.8, 15.79], [-7.73, 1.93, 15.79], [-5.8, 1.93, 17.16], [-9.66, 1.93, 17.16], [-9.66, 3.86, 18.52], [-5.8, 3.86, 18.52], [-11.59, 3.86, 19.89], [-7.72, 3.88, 19.88], [-7.69, 5.79, 21.33], [-7.73, 1.97, 21.36], [-9.79, 5.92, 22.56], [-9.76, 1.88, 22.7], [-9.85, 3.96, 23.87], [-5.66, 3.87, 24.03], [-7.71, 3.98, 23.15], [-9.65, 5.8, 7.56], [-13.52, 7.48, 7.53], [-9.66, 7.98, 7.53], [-11.59, 3.86, 8.94], [-11.59, 7.72, 8.94], [-7.74, -1.93, 10.33], [-11.57, 5.79, 10.33], [-9.66, -1.93, 11.71], [-13.52, 5.79, 11.68], [-13.52, 7.73, 13.06], [-9.66, 7.73, 13.06], [-3.86, 11.59, 14.42], [-11.59, 7.73, 14.42], [-7.73, -1.93, 15.79], [-11.59, 5.8, 15.79], [-9.66, 5.8, 17.16], [-13.52, 5.8, 17.16], [-13.52, 7.73, 18.52], [-9.66, 7.73, 18.52], [-3.86, 11.57, 19.9], [-11.61, 7.76, 19.88], [-7.73, -1.89, 21.26], [-11.68, 5.82, 21.2], [-9.69, -1.99, 22.63], [-13.55, 5.7, 22.69], [-13.79, 7.68, 23.99], [-9.5, 7.76, 23.99], [-11.66, 7.99, 24.51], [-9.65, -1.93, 7.56], [-1.93, 3.62, 7.53], [-9.66, 0.25, 7.53], [-15.45, 7.73, 8.94], [-11.59, -0.0, 8.94], [-11.61, 1.93, 10.33], [-11.57, -1.93, 10.33], [-13.52, 1.93, 11.71], [-1.93, 1.93, 11.68], [-1.93, 3.86, 13.06], [-9.66, -0.0, 13.06], [-3.86, 3.86, 14.42], [-11.59, -0.0, 14.42], [-11.59, 1.93, 15.79], [-11.59, -1.93, 15.79], [-9.66, -1.93, 17.16], [-1.93, 1.93, 17.16], [-1.93, 3.86, 18.52], [-9.66, -0.0, 18.52], [-3.87, 3.86, 19.9], [-11.59, 0.0, 19.88], [-11.6, 1.92, 21.24], [-11.58, -1.92, 21.21], [-1.94, 5.81, 22.63], [-1.95, 1.93, 22.56], [-2.25, 3.84, 23.91], [-9.54, -0.05, 24.11], [-11.76, -0.2, 24.65], [-13.52, 1.93, 7.56], [-5.79, 7.48, 7.53], [-13.52, 4.12, 7.53], [-3.86, 3.86, 8.94], [-3.86, 7.72, 8.94], [-3.88, 9.66, 10.33], [-3.85, 5.79, 10.33], [-5.79, 9.66, 11.71], [-5.8, 5.79, 11.68], [-5.8, 7.73, 13.06], [-13.52, 3.86, 13.06], [-7.73, 7.73, 14.42], [-3.86, 7.73, 14.42], [-3.86, 9.66, 15.79], [-3.86, 5.8, 15.79], [-1.93, 5.8, 17.16], [-5.8, 5.8, 17.16], [-5.8, 7.73, 18.52], [-13.52, 3.86, 18.52], [-7.72, 7.74, 19.89], [-3.86, 7.73, 19.88], [-3.85, 9.63, 21.24], [-3.84, 5.81, 21.2], [-5.72, 9.61, 22.69], [-5.62, 5.89, 22.74], [-5.89, 7.75, 24.16], [-13.3, 3.77, 24.06], [-3.78, 7.57, 25.09], [-5.79, 9.66, 7.56], [-5.79, -0.25, 7.53], [-1.93, 0.25, 7.53], [-7.73, 7.73, 8.94], [-3.86, -0.0, 8.94], [-3.88, 1.93, 10.33], [-7.71, 9.66, 10.33], [-5.79, 1.93, 11.71], [-9.66, 9.66, 11.68], [-5.8, -0.0, 13.06], [-1.93, -0.0, 13.06], [-7.73, -0.0, 14.42], [-3.86, -0.0, 14.42], [-3.86, 1.93, 15.79], [-7.73, 9.66, 15.79], [-5.8, 9.66, 17.16], [-9.66, 9.66, 17.16], [-5.8, -0.0, 18.52], [-1.93, -0.0, 18.52], [-7.73, 0.02, 19.9], [-3.85, -0.04, 19.88], [-3.88, 1.89, 21.2], [-7.67, 9.64, 21.27], [-5.69, 1.94, 22.69], [-9.62, 9.66, 22.6], [-5.88, -0.04, 24.06], [-1.62, 0.04, 23.91], [-3.68, -0.12, 24.72], [-1.79, 1.41, 48.47], [-11.37, -3.46, 47.4], [-3.81, 2.39, 47.4], [-5.64, -1.52, 47.41], [-9.54, 0.45, 47.42], [-10.49, -1.45, 45.92], [-2.76, 4.29, 45.92], [-1.8, 1.39, 45.88], [-4.69, 0.38, 45.92], [-8.56, 2.36, 45.92], [-7.59, -0.54, 45.97], [-2.77, -0.58, 44.42], [-12.41, -0.49, 44.43], [-8.58, -2.49, 44.44], [-6.6, 1.42, 44.44], [-1.8, 1.4, 43.03], [-7.59, -0.53, 43.03], [-11.41, -3.44, 41.63], [-3.77, 2.38, 41.63], [-5.62, -1.51, 41.63], [-9.56, 0.45, 41.63], [-10.49, -1.49, 40.14], [-2.76, 4.29, 40.15], [-1.8, 1.4, 40.15], [-4.69, 0.44, 40.14], [-8.56, 2.36, 40.15], [-7.59, -0.54, 40.15], [-2.78, -0.57, 38.67], [-12.41, -0.5, 38.66], [-8.57, -2.51, 38.67], [-6.61, 1.44, 38.66], [-1.8, 1.4, 37.26], [-7.59, -0.53, 37.26], [-11.41, -3.44, 35.86], [-3.77, 2.38, 35.86], [-5.62, -1.51, 35.86], [-9.56, 0.45, 35.86], [-10.49, -1.49, 34.37], [-2.76, 4.29, 34.38], [-1.8, 1.4, 34.38], [-4.69, 0.44, 34.37], [-8.56, 2.36, 34.38], [-7.59, -0.54, 34.38], [-2.78, -0.57, 32.9], [-12.41, -0.5, 32.89], [-8.57, -2.51, 32.9], [-6.61, 1.44, 32.89], [-1.8, 1.4, 31.49], [-7.59, -0.53, 31.49], [-11.47, -3.52, 30.09], [-3.73, 2.48, 30.08], [-5.63, -1.52, 30.09], [-9.56, 0.33, 30.1], [-10.42, -1.64, 28.63], [-2.74, 4.37, 28.55], [-1.84, 1.37, 28.61], [-4.8, 0.55, 28.71], [-8.61, 2.32, 28.73], [-7.55, -0.51, 28.58], [-3.01, -0.66, 27.3], [-12.29, -0.52, 27.27], [-8.42, -2.47, 27.0], [-6.69, 1.54, 27.18], [-7.69, -0.29, 25.52], [-3.72, 7.2, 48.47], [-13.3, 2.33, 47.4], [-5.75, 8.18, 47.4], [-7.57, 4.27, 47.41], [-11.47, 6.25, 47.42], [-12.42, 4.35, 45.92], [-4.69, 10.09, 45.92], [-3.73, 7.19, 45.88], [-6.62, 6.18, 45.92], [-10.49, 8.15, 45.92], [-9.52, 5.26, 45.97], [-4.71, 5.22, 44.42], [-14.34, 5.3, 44.43], [-10.51, 3.31, 44.44], [-8.54, 7.21, 44.44], [-3.73, 7.19, 43.03], [-9.53, 5.26, 43.03], [-13.35, 2.35, 41.63], [-5.7, 8.17, 41.63], [-7.55, 4.28, 41.63], [-11.49, 6.24, 41.63], [-12.42, 4.3, 40.14], [-4.69, 10.09, 40.15], [-3.73, 7.19, 40.15], [-6.63, 6.23, 40.14], [-10.49, 8.16, 40.15], [-9.52, 5.26, 40.15], [-4.71, 5.22, 38.67], [-14.34, 5.3, 38.66], [-10.5, 3.29, 38.67], [-8.54, 7.23, 38.66], [-3.73, 7.19, 37.26], [-9.53, 5.26, 37.26], [-13.35, 2.35, 35.86], [-5.7, 8.17, 35.86], [-7.55, 4.28, 35.86], [-11.49, 6.24, 35.86], [-12.42, 4.3, 34.37], [-4.69, 10.09, 34.38], [-3.73, 7.19, 34.38], [-6.63, 6.23, 34.37], [-10.49, 8.16, 34.38], [-9.52, 5.26, 34.38], [-4.71, 5.22, 32.9], [-14.34, 5.3, 32.89], [-10.5, 3.29, 32.9], [-8.54, 7.23, 32.89], [-3.73, 7.19, 31.49], [-9.53, 5.26, 31.49], [-13.37, 2.41, 30.08], [-5.74, 8.08, 30.07], [-7.54, 4.25, 30.12], [-11.45, 6.31, 30.06], [-12.48, 4.39, 28.62], [-4.78, 10.04, 28.64], [-3.72, 7.25, 28.57], [-6.54, 6.1, 28.53], [-10.35, 8.12, 28.51], [-9.52, 5.18, 28.61], [-4.54, 5.35, 26.92], [-14.43, 5.43, 27.11], [-10.63, 3.14, 27.31], [-8.46, 6.99, 26.99], [-9.41, 4.83, 25.87]], "relaxed_positions_A": [[-5.79, 1.93, 7.56], [-9.66, 3.62, 7.53], [-5.79, 4.12, 7.53], [-7.73, 0.0, 8.94], [-7.73, 3.86, 8.94], [-7.74, 5.79, 10.33], [-7.71, 1.93, 10.33], [-9.66, 5.8, 11.71], [-9.66, 1.93, 11.68], [-9.66, 3.86, 13.06], [-5.8, 3.86, 13.06], [-11.59, 3.86, 14.42], [-7.73, 3.86, 14.42], [-7.73, 5.8, 15.79], [-7.73, 1.93, 15.79], [-5.8, 1.93, 17.16], [-9.66, 1.93, 17.16], [-9.66, 3.86, 18.52], [-5.8, 3.86, 18.52], [-11.59, 3.87, 19.9], [-7.72, 3.87, 19.89], [-7.68, 5.8, 21.33], [-7.74, 1.97, 21.38], [-9.78, 5.93, 22.57], [-9.78, 1.9, 22.73], [-9.82, 3.98, 23.9], [-5.69, 3.87, 24.06], [-7.7, 3.96, 23.1], [-9.65, 5.8, 7.56], [-13.52, 7.48, 7.53], [-9.66, 7.98, 7.53], [-11.59, 3.86, 8.94], [-11.59, 7.72, 8.94], [-7.74, -1.93, 10.33], [-11.57, 5.79, 10.33], [-9.66, -1.93, 11.71], [-13.52, 5.79, 11.68], [-13.52, 7.73, 13.06], [-9.66, 7.73, 13.06], [-3.86, 11.59, 14.42], [-11.59, 7.73, 14.42], [-7.73, -1.93, 15.79], [-11.59, 5.8, 15.79], [-9.66, 5.8, 17.16], [-13.52, 5.8, 17.16], [-13.52, 7.73, 18.52], [-9.66, 7.73, 18.52], [-3.86, 11.58, 19.91], [-11.61, 7.77, 19.88], [-7.74, -1.88, 21.28], [-11.66, 5.83, 21.21], [-9.7, -1.96, 22.65], [-13.54, 5.72, 22.7], [-13.79, 7.7, 24.03], [-9.46, 7.79, 23.99], [-11.63, 7.99, 24.43], [-9.65, -1.93, 7.56], [-1.93, 3.62, 7.53], [-9.66, 0.25, 7.53], [-15.45, 7.73, 8.94], [-11.59, -0.0, 8.94], [-11.61, 1.93, 10.33], [-11.57, -1.93, 10.33], [-13.52, 1.93, 11.71], [-1.93, 1.93, 11.68], [-1.93, 3.86, 13.06], [-9.66, 0.0, 13.06], [-3.86, 3.86, 14.42], [-11.59, 0.0, 14.42], [-11.59, 1.93, 15.79], [-11.59, -1.93, 15.79], [-9.66, -1.93, 17.16], [-1.93, 1.93, 17.16], [-1.93, 3.86, 18.52], [-9.66, 0.0, 18.52], [-3.87, 3.86, 19.9], [-11.59, 0.0, 19.88], [-11.6, 1.92, 21.25], [-11.59, -1.92, 21.23], [-1.94, 5.8, 22.63], [-1.95, 1.93, 22.58], [-2.27, 3.85, 23.94], [-9.55, -0.02, 24.15], [-11.76, -0.17, 24.64], [-13.52, 1.93, 7.56], [-5.79, 7.48, 7.53], [-13.52, 4.12, 7.53], [-3.86, 3.86, 8.94], [-3.86, 7.72, 8.94], [-3.88, 9.66, 10.33], [-3.85, 5.79, 10.33], [-5.79, 9.66, 11.71], [-5.8, 5.79, 11.68], [-5.8, 7.73, 13.06], [-13.52, 3.86, 13.06], [-7.73, 7.73, 14.42], [-3.86, 7.73, 14.42], [-3.86, 9.66, 15.79], [-3.86, 5.8, 15.79], [-1.93, 5.8, 17.16], [-5.8, 5.8, 17.16], [-5.8, 7.73, 18.52], [-13.52, 3.86, 18.52], [-7.72, 7.75, 19.88], [-3.86, 7.74, 19.88], [-3.84, 9.64, 21.25], [-3.85, 5.81, 21.22], [-5.71, 9.62, 22.69], [-5.62, 5.88, 22.76], [-5.9, 7.77, 24.18], [-13.27, 3.78, 24.08], [-3.77, 7.65, 25.0], [-5.79, 9.66, 7.56], [-5.79, -0.25, 7.53], [-1.93, 0.25, 7.53], [-7.73, 7.73, 8.94], [-3.86, -0.0, 8.94], [-3.88, 1.93, 10.33], [-7.71, 9.66, 10.33], [-5.79, 1.93, 11.71], [-9.66, 9.66, 11.68], [-5.8, 0.0, 13.06], [-1.93, 0.0, 13.06], [-7.73, 0.0, 14.42], [-3.86, 0.0, 14.42], [-3.86, 1.93, 15.79], [-7.73, 9.66, 15.79], [-5.8, 9.66, 17.16], [-9.66, 9.66, 17.16], [-5.8, 0.0, 18.52], [-1.93, 0.0, 18.52], [-7.73, 0.02, 19.89], [-3.85, -0.04, 19.88], [-3.88, 1.89, 21.21], [-7.66, 9.64, 21.27], [-5.68, 1.94, 22.71], [-9.62, 9.66, 22.58], [-5.87, -0.06, 24.07], [-1.6, 0.03, 23.94], [-3.68, -0.13, 24.69], [-1.82, 1.36, 48.54], [-11.4, -3.51, 47.47], [-3.85, 2.34, 47.47], [-5.67, -1.57, 47.49], [-9.57, 0.4, 47.49], [-10.52, -1.5, 45.99], [-2.79, 4.24, 45.99], [-1.83, 1.35, 45.95], [-4.72, 0.33, 45.99], [-8.59, 2.31, 45.99], [-7.62, -0.59, 46.04], [-2.81, -0.63, 44.5], [-12.44, -0.54, 44.5], [-8.61, -2.54, 44.51], [-6.64, 1.37, 44.52], [-1.83, 1.35, 43.1], [-7.63, -0.58, 43.1], [-11.45, -3.49, 41.7], [-3.8, 2.33, 41.7], [-5.65, -1.56, 41.7], [-9.6, 0.4, 41.7], [-10.52, -1.54, 40.22], [-2.79, 4.24, 40.23], [-1.83, 1.35, 40.22], [-4.73, 0.39, 40.22], [-8.59, 2.31, 40.23], [-7.62, -0.58, 40.22], [-2.81, -0.62, 38.74], [-12.44, -0.55, 38.74], [-8.6, -2.56, 38.74], [-6.64, 1.39, 38.74], [-1.83, 1.35, 37.33], [-7.63, -0.58, 37.33], [-11.45, -3.49, 35.93], [-3.8, 2.33, 35.93], [-5.65, -1.56, 35.93], [-9.6, 0.4, 35.93], [-10.52, -1.54, 34.44], [-2.79, 4.24, 34.45], [-1.83, 1.35, 34.45], [-4.73, 0.39, 34.44], [-8.59, 2.31, 34.45], [-7.62, -0.58, 34.45], [-2.81, -0.62, 32.97], [-12.44, -0.55, 32.97], [-8.6, -2.56, 32.97], [-6.64, 1.39, 32.97], [-1.83, 1.35, 31.56], [-7.63, -0.58, 31.56], [-11.49, -3.54, 30.14], [-3.75, 2.42, 30.14], [-5.65, -1.56, 30.16], [-9.6, 0.3, 30.18], [-10.42, -1.65, 28.67], [-2.76, 4.33, 28.62], [-1.86, 1.32, 28.66], [-4.8, 0.49, 28.74], [-8.63, 2.29, 28.81], [-7.58, -0.53, 28.67], [-2.99, -0.69, 27.34], [-12.33, -0.57, 27.31], [-8.41, -2.46, 27.07], [-6.72, 1.5, 27.23], [-7.67, -0.29, 25.53], [-3.76, 7.15, 48.54], [-13.33, 2.28, 47.47], [-5.78, 8.13, 47.47], [-7.61, 4.22, 47.49], [-11.5, 6.2, 47.49], [-12.45, 4.3, 45.99], [-4.73, 10.04, 45.99], [-3.76, 7.14, 45.95], [-6.66, 6.13, 45.99], [-10.52, 8.11, 45.99], [-9.56, 5.21, 46.04], [-4.74, 5.17, 44.5], [-14.37, 5.25, 44.5], [-10.54, 3.26, 44.51], [-8.57, 7.16, 44.52], [-3.76, 7.14, 43.1], [-9.56, 5.21, 43.1], [-13.38, 2.3, 41.7], [-5.73, 8.12, 41.7], [-7.58, 4.23, 41.7], [-11.53, 6.19, 41.7], [-12.45, 4.25, 40.22], [-4.72, 10.04, 40.23], [-3.76, 7.14, 40.22], [-6.66, 6.18, 40.22], [-10.52, 8.11, 40.23], [-9.56, 5.21, 40.22], [-4.74, 5.17, 38.74], [-14.37, 5.25, 38.74], [-10.53, 3.24, 38.74], [-8.58, 7.18, 38.74], [-3.76, 7.14, 37.33], [-9.56, 5.21, 37.33], [-13.38, 2.3, 35.93], [-5.73, 8.12, 35.93], [-7.58, 4.23, 35.93], [-11.53, 6.19, 35.93], [-12.45, 4.25, 34.44], [-4.72, 10.04, 34.45], [-3.76, 7.14, 34.45], [-6.66, 6.18, 34.44], [-10.52, 8.11, 34.45], [-9.56, 5.21, 34.45], [-4.74, 5.17, 32.97], [-14.37, 5.25, 32.97], [-10.53, 3.24, 32.97], [-8.58, 7.18, 32.97], [-3.76, 7.14, 31.56], [-9.56, 5.21, 31.56], [-13.39, 2.36, 30.16], [-5.77, 8.05, 30.16], [-7.56, 4.21, 30.21], [-11.48, 6.26, 30.13], [-12.49, 4.33, 28.69], [-4.8, 10.0, 28.71], [-3.75, 7.21, 28.67], [-6.57, 6.07, 28.62], [-10.38, 8.07, 28.57], [-9.54, 5.12, 28.7], [-4.57, 5.33, 27.02], [-14.44, 5.37, 27.18], [-10.63, 3.09, 27.37], [-8.49, 6.91, 27.06], [-9.4, 4.76, 25.96]], "largest_force_eV_per_A": 0.044}, "notes_on_the_results": {"warnings": ["AlP's bare levels, and so the dipole, are those of its partly filled plane, and may be far from a real surface's. So may the line-up, where the crystals hardly bond.", "Cu₃TaTe₄'s bare levels, and so the dipole, are those of its partly filled plane, and may be far from a real surface's. So may the line-up, where the crystals hardly bond.", "The joined cell has rearranged, moving an atom of Al in AlP by 2.3 Å, and another search could end elsewhere.", "Alone, the slab of AlP has rearranged, moving an atom of Al by 1.3 Å. Its bare levels are that slab's, and the work is measured against it.", "Alone, the slab of Cu₃TaTe₄ has rearranged, moving an atom of Cu by 4.1 Å. Its bare levels are that slab's, and the work is measured against it.", "The joined cell is the search's own, and wasn't started again from the lower bare film, so it may not be the lowest. A lower one would have a higher work, and could have another line-up and dipole.", "The comparison with measurements had each search's own bare slabs and joined cell, so it doesn't test a work that is found this way."], "why_null": "Values of other_endings that aren't known to be sound are left out."}, "run_times": ["structure search with the learned potential PET-MAD and D3 (268 atoms): 893 s on 16 vCPUs (AMD EPYC).", "r²SCAN+rVV10 potentials and edges of a bulk crystal in our DFT code, 2 runs (2 to 8 atoms): 8 to 12 s each on 16 vCPUs (AMD EPYC).", "HSE06 band edges of a bulk crystal in our DFT code, 2 runs (2 to 8 atoms): 4 to 18 s each on 16 vCPUs (AMD EPYC).", "r²SCAN+rVV10 relaxation of a slab in our DFT code, 5 runs (128 to 268 atoms): 74 to 2,447 s each on 16 vCPUs (AMD EPYC, Intel Xeon).", "r²SCAN+rVV10 single point of a slab in our DFT code, 5 runs (128 to 268 atoms): 56 to 941 s each on 16 vCPUs (AMD EPYC, Intel Xeon).", "r²SCAN+rVV10 relaxation of the film that starts from the table's slab in our DFT code (128 atoms): 226 s on 16 vCPUs (Intel Xeon).", "r²SCAN+rVV10 single point of the film that starts from the table's slab in our DFT code (128 atoms): 123 s on 16 vCPUs (Intel Xeon).", "HSE06 band edges of AlP, at listed points and over the zone, in our DFT code (2 atoms): 7 s on 16 vCPUs (Intel Xeon).", "HSE06 band edges of Cu₃TaTe₄, at listed points and over the zone, in our DFT code (8 atoms): 28 s on 16 vCPUs (AMD EPYC)."]}